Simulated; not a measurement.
{"series": "The slip by 1/6[1 1 -2] on (1 1 1), in the glide set in diamond-cubic Si, by biaxial strain", "what_changes": "the biaxial strain", "about": "These values are gathered from the members' own records, and the series may have further members that aren't given here. A pair of members is compared in the methods that have both. The methods disagree on it if two put it in opposite orders, each by more than any stated margin, and it's otherwise too close to tell if one is within that margin. Signs are counted likewise. A percentage is null where the mean size is within the margin. Agreement between methods doesn't show that they're right.", "quantities": [{"quantity": "the highest energy on the straight path, in mJ/m²", "methods_and_checks": [{"for": ["−2% of biaxial strain", "+2% of biaxial strain"], "about": "r²SCAN relaxed a member in the DFT code, with plane waves and PAW, and any other functional is a single point on that structure, scaled to its own volume but for HSE06 and TASK. The strain lies in the fault's plane, and the crystal is free along the normal. The energy of slip hasn't been checked against measurements. The effect of strain or of carriers hasn't been checked against measurements."}, {"for": ["none"], "about": "r²SCAN relaxed a member in the DFT code, with plane waves and PAW, and any other functional is a single point on that structure, scaled to its own volume but for HSE06 and TASK. The energy of slip hasn't been checked against measurements."}], "members": [{"member": "−2% of biaxial strain", "r2SCAN": 1985.0, "HSE06": 2064.0, "PBEsol": 1800.0, "LDA": 1826.0}, {"member": "none", "r2SCAN": 1912.0, "HSE06": 1994.0, "PBEsol": 1751.0, "LDA": 1776.0}, {"member": "+2% of biaxial strain", "r2SCAN": 1801.0, "HSE06": 1886.0, "PBEsol": 1659.0, "LDA": 1682.0}], "agreement": {"margin": 5.0, "all methods": {"on_each_member's_sign": {"agree": 3, "disagree": 0}, "on_each_pair's_order": {"agree": 3, "disagree": 0}}, "HSE06 against r2SCAN": {"on_each_member's_sign": {"agree": 3, "disagree": 0}, "on_each_pair's_order": {"agree": 3, "disagree": 0}, "mean_difference": 82.0, "mean_absolute_difference_as_percent_of_the_mean_size": 4.3, "mean_absolute_difference_in_changes_between_members_as_percent_of_their_mean_size": 3.3}, "PBEsol against r2SCAN": {"on_each_member's_sign": {"agree": 3, "disagree": 0}, "on_each_pair's_order": {"agree": 3, "disagree": 0}, "mean_difference": -163.0, "mean_absolute_difference_as_percent_of_the_mean_size": 8.6, "mean_absolute_difference_in_changes_between_members_as_percent_of_their_mean_size": 23.4}, "LDA against r2SCAN": {"on_each_member's_sign": {"agree": 3, "disagree": 0}, "on_each_pair's_order": {"agree": 3, "disagree": 0}, "mean_difference": -138.0, "mean_absolute_difference_as_percent_of_the_mean_size": 7.3, "mean_absolute_difference_in_changes_between_members_as_percent_of_their_mean_size": 21.7}}}]}